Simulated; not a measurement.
{"property": "how strain changes a point defect's energies", "host": "β-Ga2O3", "formula": "Ga2O3", "defect": "C on a site of O paired with an interstitial Li", "symbol": "C_O–Li_i", "method": "Plane-wave PAW DFT, in a supercell of 170 sites with one k-point away from Γ, Gaussian smearing of 0.01 eV and no symmetry, at 0 K and without vibrations, dispersion or spin–orbit coupling. Each charge starts from its own lowest site, structure and spin, which a search of many sites, rebonded shapes and random moves had found in r²SCAN and HSE06, without strain and with an older build. HSE06 relaxed the atoms to 0.005 eV/Å without strain, and to 0.01 at each strain of the series. DD-r²SCAN and r²SCAN each moved the atoms again, without strain. Each method has its own lattice and elastic constants, and its cutoff's middle is 510 eV in HSE06, 570 eV in DD-r²SCAN and 570 eV in r²SCAN. DD-r²SCAN is a dielectric-dependent global hybrid on r²SCAN, whose 26.5% of exact exchange is the inverse of r²SCAN's optical permittivity. G₀W₀ gives only the slope of the host's gap, on r²SCAN's orbitals and lattice and among 4×2×2 k-points, and warned that its gap or screening isn't converged. Each relaxed cell was searched for lower electronic states. A strained one starts from the unstrained structure and magnetic order, so another form may come lower under strain. Dipoles come from the stress less the perfect supercell's, averaged over the defect's own symmetry. Charged formation energies have Kumagai and Oba's correction, with r²SCAN's static permittivity and its slope in the strain. Their dipoles take the band edge's own slope, in place of the program's estimated offset.", "known_error": "Against measurements, and as a share of their mean size, HSE06 missed the volumes of 12 dopants in Si, Ge, GaAs and diamond by 20% on average, the pressure shifts of 16 levels in Si, Ge, GaAs and InP by 19%, and the traceless dipoles of 6 defects in Si and diamond by 26%, with every clear sign right. Most of those levels' shifts are largely the band's own. No other host was checked, and so no oxide or nitride.", "definitions": "Strain and stress are positive in tension. The conventional cell's a lies along x and its b in the plane of x and y, and tensors are listed as xx, yy, zz, yz, xz and xy. The elastic dipole is minus the formation energy's slope in the strain, with the atoms' chemical potentials fixed. The relaxation volume is that energy's slope in the pressure, where 1 Å³ is 6.24 meV/GPa. It's the crystal's change of volume at a fixed number of sites. An atom's listed neighbours are only its nearest, and may leave out bonds that are over about a tenth longer. A charged defect's values depend on where its electrons go, and have the Fermi level tied to the valence band's top unless they name the conduction band. Where a strain splits either edge, dipoles and slopes take its mean, while the series takes the highest valence state and the lowest conduction one. Under biaxial strain the crystal is a film on the named plane with a free face, and under uniaxial stress a bar along the named direction with free sides, both by linear elasticity. The values hold only for the printed form and its copies under the host's symmetry. Any form on an unlike site or along an unlike bond wasn't strained, though it can lie close in energy and have slopes of the other sign.", "notes": ["By the search it can also take the charge +3, +4 and +5, at which it wasn't strained."], "host_crystal": {"space_group": "C2/m", "a_b_c_Å": {"HSE06": [12.279, 3.042, 5.808], "DD-r²SCAN": [12.163, 3.017, 5.77], "r²SCAN": [12.256, 3.04, 5.809]}, "β_in_HSE06_degrees": 103.8, "volume_per_atom_Å3": {"HSE06": 10.53, "DD-r²SCAN": 10.28, "r²SCAN": 10.51}, "bulk_modulus_GPa": {"HSE06": 181, "DD-r²SCAN": 197, "r²SCAN": 181}, "elastic_constants_in_HSE06_GPa": {"C11": 246, "C12": 127, "C13": 135, "C15": -19, "C22": 357, "C23": 81, "C25": 14, "C33": 358, "C35": 8, "C44": 52, "C46": 18, "C55": 76, "C66": 99}, "band_gap_eV": {"HSE06": 4.19, "DD-r²SCAN": 5.74, "r²SCAN": 3.02}, "gap_under_pressure_meV_per_GPa": {"HSE06": 46.3, "DD-r²SCAN": 44.7, "r²SCAN": 45.0, "G₀W₀": 53.8}, "dipole_to_add_per_unit_charge_for_the_conduction_band_in_HSE06_eV": [8.4, 7.8, 9.0, 0.0, -0.6, 0.0]}, "states": [{"charge": 1, "net_spin_μB": 0, "structure_in_HSE06": {"point_group_within_0.1_Å": "m", "in_words": "One Li lies between the sites, with 3 O at 1.74 to 1.87 Å and 3 Ga at 2.41 to 2.48 Å. One C has 1 O at 1.56 Å and 3 Ga at 1.94 to 1.98 Å, and lies 0.64 Å from a site of O, which in the perfect crystal has 3 neighbours at a mean 1.87 Å. The host's other largest moves are O by 0.62 Å.", "nearest_atoms_Å": ["C -1.17 0.00 -0.98", "Li 1.19 0.00 0.98", "O -0.82 0.00 -2.50", "O 2.87 0.01 0.55", "O 0.21 -1.46 1.62", "O 0.21 1.46 1.62", "Ga -0.34 1.57 -0.20", "Ga -0.34 -1.57 -0.20", "Ga -3.13 0.00 -0.66", "Ga -0.18 0.01 2.97"]}, "Bader_charges_and_volumes_in_HSE06": "Li +0.87 e and 2.7 Å³; C -0.81 e and 11.0 Å³; the perfect host's Ga +2.01 e and 7.7 Å³; the perfect host's O -1.34 e and 12.4 Å³", "elastic_dipole_eV": {"HSE06": [19.7, 14.3, -3.0, 0.0, 2.7, 0.0], "DD-r²SCAN": [21.2, 15.4, -3.1, 0.0, 3.2, 0.0], "r²SCAN": [19.7, 14.4, -2.6, 0.0, 2.7, 0.0]}, "relaxation_volume_Å3": {"HSE06": 10.6, "DD-r²SCAN": 10.6, "r²SCAN": 10.9}, "relaxation_volume_with_the_Fermi_level_at_the_conduction_band_Å3": {"HSE06": 18.1, "DD-r²SCAN": 17.8, "r²SCAN": 18.1}, "slopes_of_the_formation_energy": {"meV_per_%_of_biaxial_strain": {"(0 0 1)": {"HSE06": -362, "DD-r²SCAN": -391, "r²SCAN": -362}}, "meV_per_%_of_strain_under_uniaxial_stress": {"[1 0 0]": {"HSE06": -174, "DD-r²SCAN": -189, "r²SCAN": -174}}}}, {"charge": -1, "net_spin_μB": 0, "structure_in_HSE06": {"point_group_within_0.1_Å": "m", "in_words": "One Li lies between the sites, with 3 O at 1.79 to 1.89 Å, 1 C at 2.21 Å and 2 Ga at 2.26 to 2.31 Å. One C has 4 Ga at 1.90 to 1.99 Å and 1 Li at 2.21 Å, and lies on a site of O, which in the perfect crystal has 4 neighbours at a mean 2.01 Å.", "nearest_atoms_Å": ["Li -0.27 0.00 -1.08", "C 0.24 0.00 1.07", "O 1.31 0.01 -1.95", "O -1.32 -1.55 -0.85", "O -1.32 1.55 -0.86", "Ga 1.79 0.01 -0.03", "Ga -1.69 0.00 0.67", "Ga 0.20 -1.43 2.45", "Ga 0.20 1.43 2.45"]}, "Bader_charges_and_volumes_in_HSE06": "Li +0.86 e and 2.6 Å³; C -1.69 e and 13.6 Å³", "elastic_dipole_eV": {"HSE06": [21.6, 12.6, 12.6, 0.0, 2.1, 0.0], "DD-r²SCAN": [22.9, 13.5, 13.3, 0.0, 2.2, 0.0], "r²SCAN": [21.9, 13.0, 12.5, 0.0, 2.2, 0.0]}, "relaxation_volume_Å3": {"HSE06": 14.7, "DD-r²SCAN": 14.3, "r²SCAN": 15.0}, "relaxation_volume_with_the_Fermi_level_at_the_conduction_band_Å3": {"HSE06": 7.3, "DD-r²SCAN": 7.2, "r²SCAN": 7.8}, "slopes_of_the_formation_energy": {"meV_per_%_of_biaxial_strain": {"(0 0 1)": {"HSE06": -268, "DD-r²SCAN": -284, "r²SCAN": -274}}, "meV_per_%_of_strain_under_uniaxial_stress": {"[1 0 0]": {"HSE06": -146, "DD-r²SCAN": -155, "r²SCAN": -148}}}}], "levels": [{"transition": "(+1/-1)", "notes": ["These charges' lowest forms are different centres, on unlike sites. So this level and its shifts hold only if the defect can move from one to the other."], "above_the_valence_band_eV": {"HSE06": 3.32, "DD-r²SCAN": 4.06, "r²SCAN": 2.41}, "growth_of_its_distance_from_the_valence_band_meV_per_GPa": {"HSE06": 13, "DD-r²SCAN": 12, "r²SCAN": 13}, "growth_of_its_distance_from_the_conduction_band_meV_per_GPa": {"HSE06": 34, "DD-r²SCAN": 33, "r²SCAN": 32}}], "agreement_of_the_methods": "Each of the defect's volumes and slopes has 3 methods. Of the 10 that aren't close to zero, they agree on every sign, and their range is a median 6% of the largest size. They agree on the order of the charges' volumes.", "series_in_HSE06": {"hydrostatic_pressure": {"volume_change_%": [-1.5, 0.0, 1.5], "pressure_GPa": [2.8, 0.0, -2.63], "band_gap_eV": [4.316, 4.19, 4.065], "charge_+1": {"change_in_formation_energy_meV": [183, 0, -176], "the_same_at_the_conduction_band_meV": [309, 0, -301], "mean_distance_from_Li_to_its_3_nearest_O_Å": [1.814, 1.822, 1.832], "mean_distance_from_C_to_its_1_nearest_O_Å": [1.561, 1.561, 1.56]}, "charge_-1": {"change_in_formation_energy_meV": [254, 0, -248], "mean_distance_from_Li_to_its_3_nearest_O_Å": [1.842, 1.855, 1.868], "mean_distance_from_C_to_its_4_nearest_Ga_Å": [1.95, 1.959, 1.968]}, "(+1/-1)_between_different_centres_above_the_valence_band_eV": [3.359, 3.324, 3.288]}, "biaxial_strain_on_(0 0 1)": {"strain_%": [-2.0, -1.0, 0.0, 1.0, 2.0], "stress_GPa": [-7.17, -3.62, 0.0, 3.62, 7.17], "volume_change_per_unit_strain": 1.39, "band_gap_eV": [4.386, 4.293, 4.19, 4.038, 3.861], "rise_of_the_valence_top_beyond_its_mean_slope_meV": [-2, -1, 0, 41, 98], "charge_+1": {"change_in_formation_energy_meV": [765, 370, 0, -313, -598], "the_same_at_the_conduction_band_meV": [960, 473, 0, -465, -928], "mean_distance_from_Li_to_its_3_nearest_O_Å": [1.787, 1.804, 1.822, 1.841, 1.859], "mean_distance_from_C_to_its_1_nearest_O_Å": [1.565, 1.564, 1.561, 1.558, 1.554]}, "charge_-1": {"change_in_formation_energy_meV": [563, 275, 0, -306, -622], "mean_distance_from_Li_to_its_3_nearest_O_Å": [1.818, 1.836, 1.855, 1.875, 1.895], "mean_distance_from_C_to_its_4_nearest_Ga_Å": [1.944, 1.951, 1.959, 1.968, 1.977]}, "(+1/-1)_between_different_centres_above_the_valence_band_eV": [3.223, 3.276, 3.324, 3.327, 3.312]}, "uniaxial_stress_along_[1 0 0]": {"strain_%": [-1.0, 0.0, 1.0], "stress_GPa": [-1.6, 0.0, 1.59], "volume_change_per_unit_strain": 0.39, "band_gap_eV": [4.221, 4.19, 4.157], "charge_+1": {"change_in_formation_energy_meV": [176, 0, -169], "the_same_at_the_conduction_band_meV": [207, 0, -202], "mean_distance_from_Li_to_its_3_nearest_O_Å": [1.818, 1.822, 1.827], "mean_distance_from_C_to_its_1_nearest_O_Å": [1.564, 1.561, 1.558]}, "charge_-1": {"change_in_formation_energy_meV": [147, 0, -148], "mean_distance_from_Li_to_its_3_nearest_O_Å": [1.85, 1.855, 1.86], "mean_distance_from_C_to_its_4_nearest_Ga_Å": [1.956, 1.959, 1.963]}, "(+1/-1)_between_different_centres_above_the_valence_band_eV": [3.309, 3.324, 3.334]}}, "run_times": ["HSE06 relaxation and search for lower states of the perfect supercell, in the DFT code (170 atoms): 29 s on one H200.", "HSE06 relaxation and search for lower states, in the DFT code, 2 runs (171 atoms): 34 to 35 s each on one H100.", "HSE06 relaxations and searches for lower states under strain of the perfect supercell, in the DFT code, 2 runs (170 atoms): 53 to 57 s each on one H200.", "HSE06 relaxations and searches for lower states under strain of the perfect supercell, in the DFT code (170 atoms): 91 s on one H100.", "HSE06 relaxations and searches for lower states under strain, in the DFT code, 2 runs (171 atoms): 197 to 216 s each on one H100.", "DD-r²SCAN relaxation and search for lower states of the perfect supercell, in the DFT code (170 atoms): 42 s on one H200.", "DD-r²SCAN relaxation and search for lower states, in the DFT code, 2 runs (171 atoms): 42 to 44 s each on one H100.", "r²SCAN relaxation and search for lower states of the perfect supercell, in the DFT code (170 atoms): 139 s on 8 vCPUs (AMD EPYC).", "r²SCAN relaxation and search for lower states, in the DFT code, 2 runs (171 atoms): 165 to 244 s each on 8 vCPUs (Intel Xeon)."]}